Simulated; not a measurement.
{"series": "The wires of NbP (TaAs type) along [100]", "what_changes": "the diameter, and with it the cross-section's shape and any surplus element", "about": "These values are gathered from the members' own records, and the series may have further members that aren't given here. A pair of members is compared in the methods that have both. The methods disagree on it if two put it in opposite orders, each by more than any stated margin, and it's otherwise too close to tell if one is within that margin. Signs are counted likewise. A percentage is null where the mean size is within the margin. Agreement between methods doesn't show that they're right.", "quantities": [{"quantity": "the ballistic conductance per area along [100], in 1/(fΩ m²)", "methods_and_checks": [{"for": ["0.49 nm, of Nb2P2", "0.61 nm, of Nb3P3", "0.78 nm, of Nb5P5"], "about": "Plane-wave DFT in VASP, for perfect, free-standing cuts through the crystal, relaxed in r²SCAN in their shortest repeat, and scaled to each other method's lattice. PBEsol+SOC has spin–orbit coupling. Sizes are nominal. The ballistic conductance counts the open channels at 300 K, and isn't a resistivity. It hasn't been checked against measurements."}, {"for": ["0.99 nm, of Nb8P8", "1.21 nm, of Nb12P12", "1.71 nm, of Nb24P24", "2.07 nm, of Nb35P35"], "about": "Plane-wave DFT in VASP, for perfect, free-standing cuts through the crystal, relaxed in r²SCAN in their shortest repeat, and scaled to each other method's lattice. Sizes are nominal. The ballistic conductance counts the open channels at 300 K, and isn't a resistivity. It hasn't been checked against measurements."}], "members": [{"member": "0.49 nm, of Nb2P2", "note": "In r²SCAN, PBEsol, RPBE and PBEsol+SOC it has a gap, so only thermal carriers conduct, and their number is very unsure, as these functionals usually underestimate gaps. The work function is then counted from within that gap.", "r²SCAN": 0.0029, "PBEsol": 0.112, "RPBE": 0.0195, "PBEsol+SOC": 0.111}, {"member": "0.61 nm, of Nb3P3", "r²SCAN": 1.34, "PBEsol": 1.36, "RPBE": 1.32, "PBEsol+SOC": 1.34}, {"member": "0.78 nm, of Nb5P5", "r²SCAN": 0.544, "PBEsol": 0.545, "RPBE": 0.551, "PBEsol+SOC": 0.538}, {"member": "0.99 nm, of Nb8P8", "note": "It has moments in r²SCAN, unlike the bulk in these runs. r²SCAN tends to overestimate a metal's moments, so they may be too large or spurious. In RPBE two starts ended in different states of the spins. ", "r²SCAN": 0.294, "PBEsol": 0.383, "RPBE": 0.374}, {"member": "1.21 nm, of Nb12P12", "note": "In RPBE the structure from r²SCAN's first relaxation is over 10 meV lower than this one, and has a conductance that differs by over a tenth. So any agreement between the methods rests on this structure. It has moments in r²SCAN, unlike the bulk in these runs. r²SCAN tends to overestimate a metal's moments, so they may be too large or spurious. The methods differ by over half on the largest moment, which is part of their spread. In r²SCAN two starts ended in different states of the spins, and this is the lowest that we found. In RPBE two starts ended in different states of the spins. ", "r²SCAN": 0.336, "PBEsol": 0.379, "RPBE": 0.356}, {"member": "1.71 nm, of Nb24P24", "note": "It has moments in r²SCAN, unlike the bulk in these runs. r²SCAN tends to overestimate a metal's moments, so they may be too large or spurious. In PBEsol two starts ended in different states of the spins. ", "r²SCAN": 0.206, "PBEsol": 0.224, "RPBE": 0.206}, {"member": "2.07 nm, of Nb35P35", "note": "It has moments in r²SCAN, unlike the bulk in these runs. r²SCAN tends to overestimate a metal's moments, so they may be too large or spurious. The methods differ by over half on the largest moment, which is part of their spread. ", "r²SCAN": 0.199, "PBEsol": 0.267, "RPBE": 0.224}], "agreement": {"margin": 0.002, "all methods": {"on_each_member's_sign": {"agree": 7, "disagree": 0}, "on_each_pair's_order": {"agree": 19, "disagree": 2}}, "PBEsol against r²SCAN": {"on_each_member's_sign": {"agree": 7, "disagree": 0}, "on_each_pair's_order": {"agree": 19, "disagree": 2}, "mean_difference": 0.0497, "mean_absolute_difference_as_percent_of_the_mean_size": 11.9, "mean_absolute_difference_in_changes_between_members_as_percent_of_their_mean_size": 10.6}, "RPBE against r²SCAN": {"on_each_member's_sign": {"agree": 7, "disagree": 0}, "on_each_pair's_order": {"agree": 19, "disagree": 2}, "mean_difference": 0.0184, "mean_absolute_difference_as_percent_of_the_mean_size": 5.8, "mean_absolute_difference_in_changes_between_members_as_percent_of_their_mean_size": 7.5}, "PBEsol+SOC against r²SCAN": {"on_each_member's_sign": {"agree": 3, "disagree": 0}, "on_each_pair's_order": {"agree": 3, "disagree": 0}, "mean_difference": 0.034, "mean_absolute_difference_as_percent_of_the_mean_size": 6.0, "mean_absolute_difference_in_changes_between_members_as_percent_of_their_mean_size": 8.5}}}, {"quantity": "the excess energy over the bulk and any surplus element, for the nominal surface, in J/m²", "methods_and_checks": [{"for": ["0.49 nm, of Nb2P2", "0.61 nm, of Nb3P3", "0.78 nm, of Nb5P5"], "about": "Plane-wave DFT in VASP, for perfect, free-standing cuts through the crystal, relaxed in r²SCAN in their shortest repeat, and scaled to each other method's lattice. PBEsol+SOC has spin–orbit coupling. Sizes are nominal. The ballistic conductance counts the open channels at 300 K, and isn't a resistivity. It hasn't been checked against measurements."}, {"for": ["0.99 nm, of Nb8P8", "1.21 nm, of Nb12P12", "1.71 nm, of Nb24P24", "2.07 nm, of Nb35P35"], "about": "Plane-wave DFT in VASP, for perfect, free-standing cuts through the crystal, relaxed in r²SCAN in their shortest repeat, and scaled to each other method's lattice. Sizes are nominal. The ballistic conductance counts the open channels at 300 K, and isn't a resistivity. It hasn't been checked against measurements."}], "members": [{"member": "0.49 nm, of Nb2P2", "note": "In r²SCAN, PBEsol, RPBE and PBEsol+SOC it has a gap, so only thermal carriers conduct, and their number is very unsure, as these functionals usually underestimate gaps. The work function is then counted from within that gap.", "r²SCAN": 2.2, "PBEsol": 2.42, "RPBE": 1.86}, {"member": "0.61 nm, of Nb3P3", "r²SCAN": 1.8, "PBEsol": 2.0, "RPBE": 1.51}, {"member": "0.78 nm, of Nb5P5", "r²SCAN": 2.02, "PBEsol": 2.23, "RPBE": 1.72}, {"member": "0.99 nm, of Nb8P8", "note": "It has moments in r²SCAN, unlike the bulk in these runs. r²SCAN tends to overestimate a metal's moments, so they may be too large or spurious. In RPBE two starts ended in different states of the spins. ", "r²SCAN": 2.26, "PBEsol": 2.46, "RPBE": 1.96}, {"member": "1.21 nm, of Nb12P12", "note": "In RPBE the structure from r²SCAN's first relaxation is over 10 meV lower than this one, and has a conductance that differs by over a tenth. So any agreement between the methods rests on this structure. It has moments in r²SCAN, unlike the bulk in these runs. r²SCAN tends to overestimate a metal's moments, so they may be too large or spurious. The methods differ by over half on the largest moment, which is part of their spread. In r²SCAN two starts ended in different states of the spins, and this is the lowest that we found. In RPBE two starts ended in different states of the spins. ", "r²SCAN": 2.39, "PBEsol": 2.6, "RPBE": 2.09}, {"member": "1.71 nm, of Nb24P24", "note": "It has moments in r²SCAN, unlike the bulk in these runs. r²SCAN tends to overestimate a metal's moments, so they may be too large or spurious. In PBEsol two starts ended in different states of the spins. ", "r²SCAN": 2.26, "PBEsol": 2.47, "RPBE": 1.97}, {"member": "2.07 nm, of Nb35P35", "note": "It has moments in r²SCAN, unlike the bulk in these runs. r²SCAN tends to overestimate a metal's moments, so they may be too large or spurious. The methods differ by over half on the largest moment, which is part of their spread. ", "r²SCAN": 2.35, "PBEsol": 2.57, "RPBE": 2.05}], "agreement": {"margin": 0.03, "all methods": {"on_each_member's_sign": {"agree": 7, "disagree": 0}, "on_each_pair's_order": {"agree": 19, "disagree": 0, "too_close_to_tell": 2}}, "PBEsol against r²SCAN": {"on_each_member's_sign": {"agree": 7, "disagree": 0}, "on_each_pair's_order": {"agree": 19, "disagree": 0, "too_close_to_tell": 2}, "mean_difference": 0.21, "mean_absolute_difference_as_percent_of_the_mean_size": 9.6, "mean_absolute_difference_in_changes_between_members_as_percent_of_their_mean_size": 4.0}, "RPBE against r²SCAN": {"on_each_member's_sign": {"agree": 7, "disagree": 0}, "on_each_pair's_order": {"agree": 20, "disagree": 0, "too_close_to_tell": 1}, "mean_difference": -0.303, "mean_absolute_difference_as_percent_of_the_mean_size": 13.9, "mean_absolute_difference_in_changes_between_members_as_percent_of_their_mean_size": 6.8}}}]}